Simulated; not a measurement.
{"property": "how strain changes a point defect's energies", "host": "wurtzite ZnO", "formula": "ZnO", "defect": "N on a site of O paired with N on a site of O", "symbol": "N_O–N_O", "method": "Plane-wave PAW DFT, in a supercell of 300 sites with one k-point at Γ, Gaussian smearing of 0.01 eV and no symmetry, at 0 K and without vibrations, dispersion or spin–orbit coupling. Each charge starts from its own lowest site, structure and spin, which a search of many sites, rebonded shapes and random moves had found in r²SCAN and HSE06, without strain and with an older build. HSE06 relaxed the atoms to 0.005 eV/Å without strain, and to 0.01 at each strain of the series. DD-r²SCAN, r²SCAN and HSEsol each moved the atoms again, without strain. Each method has its own lattice and elastic constants, and its cutoff's middle is 510 eV in HSE06, 570 eV in DD-r²SCAN, 570 eV in r²SCAN and 570 eV in HSEsol. DD-r²SCAN is a dielectric-dependent global hybrid on r²SCAN, whose 23.1% of exact exchange is the inverse of r²SCAN's optical permittivity. Each relaxed cell was searched for lower electronic states, with an open shell's net spin held. A strained one starts from the unstrained structure and magnetic order, so another form may come lower under strain. Dipoles come from the stress less the perfect supercell's, averaged over the defect's own symmetry. Charged formation energies have Kumagai and Oba's correction, with r²SCAN's static permittivity and its slope in the strain. Their dipoles take the band edge's own slope, in place of the program's estimated offset.", "known_error": "Against measurements, and as a share of their mean size, HSE06 missed the volumes of 12 dopants in Si, Ge, GaAs and diamond by 20% on average, the pressure shifts of 16 levels in Si, Ge, GaAs and InP by 19%, and the traceless dipoles of 6 defects in Si and diamond by 26%, with every clear sign right. Most of those levels' shifts are largely the band's own. No other host was checked, and so no oxide or nitride.", "definitions": "Strain and stress are positive in tension. The conventional cell's a lies along x and its b in the plane of x and y, and tensors are listed as xx, yy, zz, yz, xz and xy. The elastic dipole is minus the formation energy's slope in the strain, with the atoms' chemical potentials fixed. The relaxation volume is that energy's slope in the pressure, where 1 Å³ is 6.24 meV/GPa. It's the crystal's change of volume at a fixed number of sites. An atom's listed neighbours are only its nearest, and may leave out bonds that are over about a tenth longer. A charged defect's values depend on where its electrons go, and have the Fermi level tied to the valence band's top unless they name the conduction band. Where a strain splits either edge, dipoles and slopes take its mean, while the series takes the highest valence state and the lowest conduction one. Under biaxial strain the crystal is a film on the named plane with a free face, and under uniaxial stress a bar along the named direction with free sides, both by linear elasticity. Slopes are for the printed orientation under each equivalent plane or direction. The series takes at each sign the one that lowers the energy most, as if the defect could turn. Each charge is oriented and turned by itself, so the difference of two charges' printed slopes needn't be a level's. The values hold only for the printed form and its copies under the host's symmetry. Any form on an unlike site or along an unlike bond (basal instead of along c, or the reverse) wasn't strained, though it can lie close in energy and have slopes of the other sign.", "notes": ["At the charge -2: In the search this pair lay above its separated parts at every Fermi level, so it isn't bound, and would last only while they can't move.", "By the search it can also take the charge +3, at which it wasn't strained.", "r²SCAN has no value for the charge +2, since an atom moved 0.46 Å from HSE06's structure."], "host_crystal": {"space_group": "P6_3mc", "a_b_c_Å": {"HSE06": [3.249, 3.249, 5.221], "DD-r²SCAN": [3.226, 3.226, 5.176], "r²SCAN": [3.236, 3.236, 5.211], "HSEsol": [3.215, 3.215, 5.167]}, "volume_per_atom_Å3": {"HSE06": 11.94, "DD-r²SCAN": 11.66, "r²SCAN": 11.81, "HSEsol": 11.57}, "bulk_modulus_GPa": {"HSE06": 145, "DD-r²SCAN": 158, "r²SCAN": 150, "HSEsol": 158}, "elastic_constants_in_HSE06_GPa": {"C11": 213, "C12": 121, "C13": 105, "C33": 219, "C44": 43, "C66": 46}, "band_gap_eV": {"HSE06": 2.52, "DD-r²SCAN": 3.41, "r²SCAN": 1.26, "HSEsol": 2.48}, "gap_under_pressure_meV_per_GPa": {"HSE06": 16.1, "DD-r²SCAN": 15.4, "r²SCAN": 10.3, "HSEsol": 14.6}, "dipole_to_add_per_unit_charge_for_the_conduction_band_in_HSE06_eV": [1.6, 1.6, 3.6, 0.0, 0.0, 0.0]}, "states": [{"charge": 2, "net_spin_μB": 0, "structure_in_HSE06": {"point_group_within_0.1_Å": "1", "in_words": "One N has 1 N at 1.09 Å, and lies 0.31 Å from a site of O, which in the perfect crystal has 4 neighbours at a mean 1.98 Å. One N lies between the sites, with 1 N at 1.09 Å. A site of O, which in the perfect crystal has 4 neighbours at a mean 1.98 Å, is empty, with 1 Zn at 1.49 Å and 3 Zn at 1.88 to 1.97 Å from its middle. The host's other largest moves are Zn by 0.84 Å, Zn by 0.79 Å, Zn by 0.64 Å and Zn by 0.55 Å.", "nearest_atoms_Å": ["N -0.37 0.74 -0.61", "N 0.46 0.42 -1.25", "Zn -0.09 -1.69 0.47", "Zn -0.10 0.61 2.49", "Zn -1.69 -2.09 2.53", "Zn 1.51 -2.09 2.53", "Zn -2.16 1.90 0.09", "Zn -0.07 0.73 -3.57", "Zn 2.06 1.95 0.11"]}, "Bader_charges_and_volumes_in_HSE06": "N -0.11 e and 12.2 Å³; N +0.01 e and 10.9 Å³; the perfect host's O -1.31 e and 13.4 Å³; the perfect host's Zn +1.31 e and 10.4 Å³", "elastic_dipole_eV": {"HSE06": [13.7, 14.0, 11.4, -1.3, -0.4, 0.1], "DD-r²SCAN": [13.3, 13.4, 11.3, -1.5, -0.4, 0.1], "HSEsol": [12.9, 13.1, 11.0, -1.4, -0.5, 0.2]}, "relaxation_volume_Å3": {"HSE06": 14.3, "DD-r²SCAN": 12.8, "HSEsol": 12.5}, "relaxation_volume_with_the_Fermi_level_at_the_conduction_band_Å3": {"HSE06": 19.5, "DD-r²SCAN": 17.7, "HSEsol": 17.2}, "slopes_of_the_formation_energy": {"meV_per_%_of_biaxial_strain": {"(0 0 1)": {"HSE06": -168, "DD-r²SCAN": -151, "HSEsol": -150}}, "meV_per_%_of_strain_under_uniaxial_stress": {"[1 0 0]": {"HSE06": -45, "DD-r²SCAN": -40, "HSEsol": -40}, "[1 1 0]": {"HSE06": -50, "DD-r²SCAN": -43, "HSEsol": -44}, "[0 1 0]": {"HSE06": -47, "DD-r²SCAN": -41, "HSEsol": -40}}}}, {"charge": -1, "net_spin_μB": 1, "structure_in_HSE06": {"point_group_within_0.04_Å": "m", "in_words": "One N has 4 Zn at 1.94 to 1.96 Å, and lies on a site of O, which in the perfect crystal has 4 neighbours at a mean 1.98 Å. One N has 4 Zn at 1.94 to 1.97 Å, and lies on a site of O, which in the perfect crystal has 4 neighbours at a mean 1.98 Å. The largest moments, in μB, are 0.36 on N and 0.35 on N.", "nearest_atoms_Å": ["N -0.79 -0.46 1.26", "N 0.79 0.46 -1.26", "Zn 0.79 2.29 -0.66", "Zn 0.80 0.46 1.89", "Zn 2.38 -0.46 -0.66", "Zn -2.39 0.47 1.85", "Zn -0.78 -2.31 1.85", "Zn -0.84 -0.48 -0.70", "Zn 0.74 0.43 -3.23"]}, "Bader_charges_and_volumes_in_HSE06": "N -1.38 e and 14.2 Å³; N -1.38 e and 14.2 Å³", "elastic_dipole_eV": {"HSE06": [1.1, 1.5, 0.0, 1.1, 2.0, -0.3], "DD-r²SCAN": [1.2, 1.6, -0.1, 1.2, 2.0, -0.3], "r²SCAN": [-0.1, 0.4, -0.6, 1.0, 1.7, -0.4], "HSEsol": [0.9, 1.3, -0.2, 1.1, 2.0, -0.3]}, "relaxation_volume_Å3": {"HSE06": 0.9, "DD-r²SCAN": 0.9, "r²SCAN": -0.1, "HSEsol": 0.6}, "relaxation_volume_with_the_Fermi_level_at_the_conduction_band_Å3": {"HSE06": -1.7, "DD-r²SCAN": -1.6, "r²SCAN": -1.8, "HSEsol": -1.7}, "slopes_of_the_formation_energy": {"meV_per_%_of_biaxial_strain": {"(0 0 1)": {"HSE06": -26, "DD-r²SCAN": -29, "r²SCAN": -10, "HSEsol": -24}}, "meV_per_%_of_strain_under_uniaxial_stress": {"[1 0 0], [1 1 0]": {"HSE06": -4, "DD-r²SCAN": -5, "r²SCAN": 1, "HSEsol": -4}, "[0 1 0]": {"HSE06": -13, "DD-r²SCAN": -13, "r²SCAN": -9, "HSEsol": -12}}}}, {"charge": -2, "net_spin_μB": 0, "structure_in_HSE06": {"point_group_within_0.1_Å": "m", "in_words": "One N has 4 Zn at 1.89 to 1.94 Å, and lies on a site of O, which in the perfect crystal has 4 neighbours at a mean 1.98 Å. A second has the same distances.", "nearest_atoms_Å": ["N -0.83 1.44 0.00", "N 0.83 -1.44 0.00", "Zn -2.39 2.33 0.60", "Zn 0.82 -3.23 0.60", "Zn 0.77 2.30 0.58", "Zn 2.38 -0.48 0.58", "Zn -0.80 1.40 -1.92", "Zn 0.81 -1.39 -1.92", "Zn -0.72 -0.41 0.55"]}, "Bader_charges_and_volumes_in_HSE06": "N -1.56 e and 14.2 Å³; N -1.56 e and 14.2 Å³", "elastic_dipole_eV": {"HSE06": [1.8, 2.2, 3.2, 0.0, 0.0, -0.4], "DD-r²SCAN": [1.6, 2.1, 2.8, 0.0, 0.0, -0.4], "r²SCAN": [0.5, 0.9, 1.8, 0.0, 0.0, -0.4], "HSEsol": [1.4, 1.9, 2.7, 0.0, 0.0, -0.4]}, "relaxation_volume_Å3": {"HSE06": 2.7, "DD-r²SCAN": 2.2, "r²SCAN": 1.1, "HSEsol": 2.1}, "relaxation_volume_with_the_Fermi_level_at_the_conduction_band_Å3": {"HSE06": -2.5, "DD-r²SCAN": -2.7, "r²SCAN": -2.2, "HSEsol": -2.6}, "slopes_of_the_formation_energy": {"meV_per_%_of_biaxial_strain": {"(0 0 1)": {"HSE06": -9, "DD-r²SCAN": -10, "r²SCAN": 4, "HSEsol": -6}}, "meV_per_%_of_strain_under_uniaxial_stress": {"[1 0 0], [1 1 0]": {"HSE06": 1, "DD-r²SCAN": 1, "r²SCAN": 5, "HSEsol": 2}, "[0 1 0]": {"HSE06": -9, "DD-r²SCAN": -10, "r²SCAN": -6, "HSEsol": -9}}}}], "levels": [{"transition": "(+2/-1)", "above_the_valence_band_eV": {"HSE06": 1.85, "DD-r²SCAN": 2.13, "HSEsol": 1.74}, "growth_of_its_distance_from_the_valence_band_meV_per_GPa": {"HSE06": -28, "DD-r²SCAN": -25, "HSEsol": -25}, "growth_of_its_distance_from_the_conduction_band_meV_per_GPa": {"HSE06": 44, "DD-r²SCAN": 40, "HSEsol": 39}}, {"transition": "(-1/-2)", "notes": ["These charges' lowest forms are different centres, on unlike sites, along unlike axes or with their parts exchanged. So this level and its shifts hold only if the defect can move from one to the other.", "In r²SCAN it lies outside the gap."], "above_the_valence_band_eV": {"HSE06": 2.3, "DD-r²SCAN": 2.8, "r²SCAN": 1.55, "HSEsol": 2.28}, "growth_of_its_distance_from_the_valence_band_meV_per_GPa": {"HSE06": 11, "DD-r²SCAN": 8, "r²SCAN": 8, "HSEsol": 9}, "growth_of_its_distance_from_the_conduction_band_meV_per_GPa": {"HSE06": 5, "DD-r²SCAN": 7, "r²SCAN": 2, "HSEsol": 6}}], "agreement_of_the_methods": "Each of the defect's volumes and slopes has 3 to 4 methods. Of the 18 that aren't close to zero, they differ on the sign of 2 (the volume of the charge -1 and the biaxial slope for the charge -2 on (0 0 1)), and their range is a median 18% of the largest size. They agree on the order of the charges' volumes.", "series_in_HSE06": {"hydrostatic_pressure": {"volume_change_%": [-1.5, 0.0, 1.5], "pressure_GPa": [2.25, 0.0, -2.1], "band_gap_eV": [2.559, 2.524, 2.489], "charge_+2": {"change_in_formation_energy_meV": [185, 0, -200], "the_same_at_the_conduction_band_meV": [255, 0, -270], "mean_distance_from_N_to_its_1_nearest_N_Å": [1.092, 1.092, 1.091]}, "charge_-1": {"change_in_formation_energy_meV": [10, 0, -12], "mean_distance_from_N_to_its_4_nearest_Zn_Å": [1.94, 1.949, 1.958]}, "charge_-2": {"change_in_formation_energy_meV": [32, 0, -36], "mean_distance_from_N_to_its_4_nearest_Zn_Å": [1.908, 1.915, 1.922]}, "(+2/-1)_above_the_valence_band_eV": [1.795, 1.853, 1.916], "(-1/-2)_between_different_centres_above_the_valence_band_eV": [2.316, 2.295, 2.271]}, "biaxial_strain_on_(0 0 1)": {"strain_%": [-2.0, -1.0, 0.0, 1.0, 2.0], "stress_GPa": [-4.88, -2.39, 0.0, 2.27, 4.43], "volume_change_per_unit_strain": 1.04, "band_gap_eV": [2.508, 2.519, 2.524, 2.523, 2.516], "rise_of_the_valence_top_beyond_its_mean_slope_meV": [2, 1, 0, 1, 3], "charge_+2": {"change_in_formation_energy_meV": [279, 154, 0, -182, -393], "the_same_at_the_conduction_band_meV": [247, 143, 0, -184, -409], "mean_distance_from_N_to_its_1_nearest_N_Å": [1.091, 1.092, 1.092, 1.091, 1.091]}, "charge_-1": {"change_in_formation_energy_meV": [48, 25, 0, -26, -52], "mean_distance_from_N_to_its_4_nearest_Zn_Å": [1.936, 1.942, 1.949, 1.956, 1.964]}, "charge_-2": {"change_in_formation_energy_meV": [10, 7, 0, -13, -31], "mean_distance_from_N_to_its_4_nearest_Zn_Å": [1.904, 1.909, 1.915, 1.922, 1.928]}, "(+2/-1)_above_the_valence_band_eV": [1.776, 1.81, 1.853, 1.905, 1.967], "(-1/-2)_between_different_centres_above_the_valence_band_eV": [2.258, 2.277, 2.295, 2.308, 2.316]}, "uniaxial_stress_along_[1 0 0]_unless_another_is_named": {"strain_%": [-1.0, 0.0, 1.0], "stress_GPa": [-1.33, 0.0, 1.3], "volume_change_per_unit_strain": 0.29, "band_gap_eV": [2.506, 2.524, 2.507], "rise_of_the_valence_top_beyond_its_mean_slope_meV": [17, 0, 16], "charge_+2": {"direction": ["[1 0 0]", null, "[1 1 0]"], "change_in_formation_energy_meV": [76, 0, -21], "the_same_at_the_conduction_band_meV": [39, 0, -55], "mean_distance_from_N_to_its_1_nearest_N_Å": [1.092, 1.092, 1.092]}, "charge_-1": {"direction": ["[1 0 0]", null, "[0 1 0]"], "change_in_formation_energy_meV": [-13, 0, -29], "mean_distance_from_N_to_its_4_nearest_Zn_Å": [1.946, 1.949, 1.951]}, "charge_-2": {"direction": ["[1 0 0]", null, "[0 1 0]"], "change_in_formation_energy_meV": [-35, 0, -42], "mean_distance_from_N_to_its_4_nearest_Zn_Å": [1.913, 1.915, 1.917]}, "(+2/-1)_above_the_valence_band_eV": [1.824, 1.853, 1.851], "(-1/-2)_between_different_centres_above_the_valence_band_eV": [2.273, 2.295, 2.282]}}, "run_times": ["HSE06 relaxation and search for lower states of the perfect supercell, in the DFT code (300 atoms): 42 s on one H200.", "HSE06 relaxation and search for lower states, in the DFT code, 3 runs (300 atoms): 53 to 58 s each on one H100.", "HSE06 relaxations and searches for lower states under strain of the perfect supercell, in the DFT code, 5 runs (300 atoms): 83 to 149 s each on one H200.", "HSE06 relaxations and searches for lower states under strain, in the DFT code, 3 runs (300 atoms): 346 to 361 s each on one H100.", "DD-r²SCAN relaxation and search for lower states of the perfect supercell, in the DFT code (300 atoms): 66 s on one H200.", "DD-r²SCAN relaxation and search for lower states, in the DFT code, 3 runs (300 atoms): 71 to 92 s each on one H100.", "r²SCAN relaxation and search for lower states of the perfect supercell, in the DFT code (300 atoms): 86 s on 32 vCPUs (AMD EPYC).", "r²SCAN relaxation and search for lower states, in the DFT code, 3 runs (300 atoms): 115 to 458 s each on 32 vCPUs (Intel Xeon).", "HSEsol relaxation and search for lower states of the perfect supercell, in the DFT code (300 atoms): 69 s on one H100.", "HSEsol relaxation and search for lower states, in the DFT code, 3 runs (300 atoms): 66 to 71 s each on one H100."]}